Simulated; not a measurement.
{"title": "Diffusion of Pd through HfN, as an interstitial", "series": ["Guests in HfN, between the sites", "Pd in conducting nitrides, between the sites"], "method": "Plane-wave PAW DFT in our DFT code, in a neutral periodic cell of the ideal crystal, of fixed size, at 0 K, with no zero-point energy or spin–orbit coupling. The learned potential PET-OMat-S 1.0 proposed starting structures, and gives none of the values. r²SCAN relaxed them with quicker settings: a 2×2×2 k-mesh, a smearing of 0.2 eV, coarser grids, larger cores for a host's late metals, and plane waves that fade out around 390 eV. r²SCAN's energies are single points at those structures, on a 6×6×6 mesh (interpolated from a coarser one) with that cutoff at 510 eV and a search for lower electronic and magnetic states, and are extrapolated from a smearing of 0.1 eV to none. PBEsol, RPBE and optB86b-vdW gave single points on the coarse mesh, with spin only where r²SCAN has moments and with those structures stretched to each one's own lattice, and take r²SCAN's correction for the mesh.", "search": "The potential found 9 forms and tried 46 paths between them. r²SCAN then made 16 relaxations, screened the saddles that could matter by single points, and made 16 climbing-image elastic bands, from bent starts. No saddle's vibrations were calculated. The search lets the guest push out a host atom that stays near, but adds no other defect to the ideal crystal. This is diffusion through the perfect lattice, while in a real film grain boundaries are often much faster.", "definitions": "The migration barrier is the highest saddle of the lowest path found on which the guest can travel without end, over the defect's lowest form. The highest saddle over the guest's own element is the solution energy plus the barrier. The guest comes from face-centred cubic Pd. A relaxation volume is by how much the defect would swell a free crystal, and directions are on the conventional cell's three axes.", "known_errors": "Interstitials' barriers in compounds haven't been checked against measurements. In tests, a final mesh 1.6 times as dense moved 9 barriers by 0.01 eV on average (0.4% of their size, and 0.03 eV at most), and 21 vacancies' formation energies by 0.03 eV on average (1.4% of their size, and 0.13 eV at most). Cells of twice the size moved 14 barriers by 0.09 eV on average (3.0% of their size, and 0.39 eV at most), and 12 vacancies' formation energies by 0.07 eV on average (2.3% of their size, and 0.29 eV at most). VASP in our DFT code's place moved 7 barriers by 0.01 eV on average (0.3% of their size, and 0.02 eV at most), and 4 vacancies' formation energies by 0.01 eV on average (0.3% of their size, and 0.02 eV at most). The search can miss a lower path or form. Of 53 routes that a test searched again, twice as hard and with other potentials, 4 ended with a saddle or a resting form over 0.1 eV lower, and 2 with one that much higher, by up to 23% of the barrier. ", "host": {"name": "HfN", "structure": "rock salt", "space_group": "Fm-3m (225)", "r²SCAN lattice constants, Å": [4.526, 4.526, 4.526], "r²SCAN bulk modulus, GPa": 282, "supercell": "128 sites, at least 12.8 Å from their images", "formation energy, eV per atom": {"r²SCAN": -1.88, "PBEsol": -1.88, "RPBE": -1.46, "optB86b-vdW": -1.88}, "r²SCAN mean Bader charges, e": {"Hf": 2.02, "N": -2.02}, "r²SCAN chemical potentials, in eV from the pure elements'": {"Hf-rich (where N vacancies cost nothing)": {"Hf": -0.43, "N": -3.33}, "N-rich (where Hf vacancies cost nothing)": {"Hf": -1.31, "N": -2.44}}}, "values": {"migration barrier, eV": {"r²SCAN": 1.2, "PBEsol": 1.05, "RPBE": 1.2, "optB86b-vdW": 1.14}, "solution energy, eV": {"r²SCAN": 8.63, "PBEsol": 8.87, "RPBE": 8.17, "optB86b-vdW": 8.65}, "highest saddle over the guest's own element, eV": {"r²SCAN": 9.83, "PBEsol": 9.92, "RPBE": 9.37, "optB86b-vdW": 9.79}, "directions": "That barrier is for travel in all three dimensions.", "with the guest never resting on a host atom's site": {"lowest such form over the lowest of all, eV": {"r²SCAN": 1.13, "PBEsol": 0.99, "RPBE": 1.15, "optB86b-vdW": 1.08}, "migration barrier from that form, eV": {"r²SCAN": 0.07, "PBEsol": 0.06, "RPBE": 0.05, "optB86b-vdW": 0.06}}, "agreement": "r²SCAN, PBEsol, RPBE and optB86b-vdW put the migration barrier from 1.05 to 1.20 eV, a spread of 12% of r²SCAN's value."}, "rates": {"about": "Each is log₁₀ of a rate in s⁻¹, as ν exp(−E/kT) with that functional's energy. ν is 2 THz, the frequency in a sine-shaped well of the limiting hop's r²SCAN height, length and mass. That leaves out the entropy and the number of equivalent hops, which can add two or more decades, and an error of 0.1 eV is 0.75 decades at 400 °C.", "one interstitial's passages over the highest saddle": {"100 °C": {"r²SCAN": -3.9, "PBEsol": -1.9, "RPBE": -3.9, "optB86b-vdW": -3.1}, "400 °C": {"r²SCAN": 3.3, "PBEsol": 4.4, "RPBE": 3.3, "optB86b-vdW": 3.8}, "800 °C": {"r²SCAN": 6.7, "PBEsol": 7.4, "RPBE": 6.7, "optB86b-vdW": 7.0}}}, "the lowest form, in r²SCAN": {"form": "The guest is on a site of N, 0.14 Å from its centre. An atom of N lies off the sites, 2.0 Å from the guest.", "guest's nearest atoms' distances, Å": {"N": [2.0], "Hf": [2.41, 2.41, 2.42, 2.55, 2.55, 2.55]}, "guest's Bader charge, e": -1.34, "guest's Bader volume, Å³": 17.7, "guest's moment, μB": 0.0, "relaxation volume, Å³": 26.3, "atoms around the guest (x y z from it, Å)": "N 1.15 -1.15 -1.15; Hf 0.07 -0.07 2.41; Hf 0.07 2.41 -0.08; Hf -2.41 -0.08 -0.08; Hf 0.08 -2.54 -0.09; Hf 2.54 -0.08 -0.08; Hf 0.08 -0.09 -2.54; N -2.23 -0.08 2.23; N 0.08 2.23 2.23; N -2.23 2.23 -0.08; N 2.38 -0.09 2.19; N 2.38 2.19 -0.09; N 0.08 -2.38 2.19; N -2.19 -2.38 -0.08; N -2.19 -0.08 -2.38; N 0.08 2.19 -2.38"}, "the highest saddle, in r²SCAN": {"on a hop in which": "the guest moves 0.76 Å", "guest's nearest atoms' distances, Å": {"N": [2.07, 2.07, 2.31, 2.32], "Hf": [2.3, 2.3, 2.46, 2.46]}, "guest's Bader charge, e": -0.16, "guest's Bader volume, Å³": 12.8, "guest's moment, μB": 0.0, "relaxation volume, Å³": 25.8, "atoms around the guest (x y z from it, Å)": "N 1.34 -1.36 0.81; N -1.36 1.34 0.81; Hf 1.47 1.47 0.97; Hf -1.48 -1.48 0.95; N 1.20 1.20 -1.57; N -1.22 -1.22 -1.56; Hf 1.27 -1.29 -1.67; Hf -1.29 1.27 -1.67; Hf 1.14 -1.16 3.00; Hf -1.16 1.14 3.00; N 1.14 1.14 3.05; N -1.16 -1.16 3.05"}, "path": {"about": "Energies here are r²SCAN's with the quicker settings, over form A, which is the lowest with the final ones. These hops can be repeated without end, and each round advances the guest by 2.26 Å along [1 0 0] on average.", "forms": {"A": {"energy, eV": 0.0, "form": "The guest is on a site of N, 0.14 Å from its centre. An atom of N lies off the sites, 2.0 Å from the guest."}, "B": {"energy, eV": 1.06, "form": "The guest lies off the sites, 1.94 Å from the nearest."}, "C": {"energy, eV": 1.07, "form": "The guest lies off the sites, 1.64 Å from the nearest."}}, "hops": [{"from": "B", "to": "C", "in which": "the guest moves 0.76 Å", "top, eV": 1.11}, {"from": "C", "to": "B", "in which": "the guest moves 1.52 Å", "top, eV": 1.11}]}, "run_times": ["r²SCAN relaxation of the perfect supercell, in our DFT code (128 atoms): 129 s on 16 vCPUs (AMD EPYC).", "r²SCAN single points at the full cutoff, on the fine mesh with a search for lower electronic states, and on the coarse mesh, in our DFT code, 4 runs (128 to 129 atoms): 49 to 55 s each on one H100.", "single points in PBEsol, RPBE, optB86b-vdW, in our DFT code, 2 runs (128 to 129 atoms): 206 to 1,505 s each on 8 vCPUs (AMD EPYC, AMD EPYC 9755).", "relaxations of a reference crystal or molecule in each functional, in our DFT code, 8 runs (1 to 2 atoms): 8 to 22 s each on 8 vCPUs (AMD EPYC, Intel Xeon).", "a search for forms and paths with the learned potential PET-OMat-S 1.0, which only proposes structures (129 atoms): 1,066 s on 8 vCPUs (AMD EPYC).", "a stretch of the search for the lowest path, which is many r²SCAN relaxations and elastic bands, in our DFT code, 7 runs (129 atoms): 2,064 to 4,177 s each on 16 vCPUs (AMD EPYC, Intel Xeon)."]}